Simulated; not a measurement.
{"formula": "Ra3Te2Se", "space_group": "P-3m1", "property": "band gap", "method": {"name": "HSE06, without phonons or spin–orbit coupling, but for the values that name the coupling", "program": "dft", "known_error": "In our tests on 150 semiconductors to which it gave 1 to 4 eV, HSE06 missed the measured gap by 0.3 eV on average, and was up to about 1 eV too narrow in ionic ones."}, "notes": ["The change that spin–orbit coupling makes to the gap is from HSE06 made self-consistent with it.", "In our tests on 16 gaps under 4 eV, HSE06 with the coupling was 0.2 eV narrower than measured on average, and it can be 1 eV narrower in an ionic crystal.", "The remaining notes are on the crystal's structure and ground state.", "Nearly all the compounds of Ra from which the hull is built are copies of like elements' compounds, so a missing competing phase is likelier than usual."], "values": {"band_gap_eV": 2.59, "gap_type": "indirect", "valence_top_at": "Γ", "conduction_bottom_at": "M", "least_direct_gap_eV": 2.82, "least_direct_gap_at": "M", "band_gap_with_spin_orbit_eV": 2.3, "least_direct_gap_with_spin_orbit_eV": 2.49}, "structure": {"cell": {"a": 4.999, "c": 12.273}, "sites": [["Ra", "1a", 0, 0, 0], ["Ra", "2d", "1/3", "2/3", 0.3463], ["Te", "2d", "1/3", "2/3", 0.8269], ["Se", "1b", 0, 0, 0.5]], "relaxed_in": "r²SCAN+rVV10", "starting_structure": "a guess, made by putting other elements into another crystal's structure, with its cell estimated from like compounds, by learned potentials and a fit to DFT's volumes"}, "ground_state": {"method": "r²SCAN+rVV10", "program": "dft", "energy_above_hull_meV_per_atom": 10, "band_gap_eV": 2.18, "band_gap_with_spin_orbit_eV": 1.92, "magnetic_order": "none"}, "run_times": {"this_property": ["HSE06 single point with band energies (6 atoms, 50 k-points, bands at 2 k-points): 17 s on 16 vCPUs (AMD EPYC).", "HSE06 single point (6 atoms, 36 k-points): 16 s on 16 vCPUs (Intel Xeon).", "HSE06+SOC single point (6 atoms, 36 k-points): 21 min on 32 vCPUs (Intel Xeon).", "Together these used 12 vCPU-hours."]}}